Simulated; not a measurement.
{"material": "amorphous Ge₁₇Sb₅Te₆₁.₆Se₁₆.₄", "family": "chalcogenide glasses", "design": {"Ge": 17, "As": 0, "Sb": 5, "Si": 0, "Ga": 0, "chalcogens": {"Te": 79, "Se": 21}}, "nominal_atomic_percent": {"Ge": 17, "Sb": 5, "Te": 61.62, "Se": 16.38}, "method": "One small cell of this glass, which a learned potential quenched from the melt. r²SCAN-D3 in the DFT code relaxed the atoms without spin, in a cell whose volume the potential had set, and HSE06 was run on the result. A gap lies between a cell's highest filled and lowest empty levels at Γ. The gap without tail states leaves about four orbitals per hundred atoms out of each band. The formation energy is from the elements' crystals, with no correction. The quench is many orders of magnitude faster than any real melt's, and the glass has no hydrogen or pores, so a deposited film may be denser or lighter. This composition may crystallise or unmix when it is really melted. In tests r²SCAN-D3 lowered the potential's resting cells by 20 to 75 meV/atom, so the potential's structures are approximate.", "check_against_measurements": "None of these values has been checked against measurements.", "atoms_in_the_cell": {"Ge": 13, "Sb": 4, "Se": 13, "Te": 48}, "shows_crystalline_order": false, "formation_energy_ev_per_atom": 0.008, "r2scan_gap_ev": 0.516, "r2scan_gap_without_tail_states_ev": 0.951, "hse06_gap_ev": 0.858, "hse06_gap_without_tail_states_ev": 1.292, "relaxation": {"converged": true, "steps": 34, "energy_change_ev": -3.674, "largest_force_left_ev_per_angstrom": 0.057}, "structure_from_the_learned_potential": {"cubic_cell_side_angstrom": 13.957, "positions_angstrom": {"Ge": [[4.088, 4.703, 0.864], [12.125, 12.913, 8.754], [4.563, 1.511, 12.076], [6.63, 3.421, 2.674], [11.054, 3.86, 12.308], [13.056, 13.561, 4.981], [7.956, 11.863, 9.631], [1.663, 13.104, 7.431], [4.217, 4.212, 9.549], [9.513, 0.908, 10.795], [13.349, 4.128, 1.126], [12.562, 3.101, 4.058], [4.759, 12.382, 12.389]], "Sb": [[7.157, 7.106, 0.167], [0.899, 5.355, 7.762], [5.031, 10.963, 7.129], [1.217, 4.863, 11.703]], "Se": [[11.383, 1.022, 4.059], [8.954, 2.754, 12.194], [0.6, 2.891, 2.791], [7.648, 11.069, 7.436], [1.72, 11.035, 6.149], [6.057, 0.163, 13.369], [3.55, 13.724, 10.739], [0.438, 12.833, 9.485], [0.671, 0.919, 6.173], [12.821, 2.591, 13.28], [5.85, 2.976, 10.729], [7.517, 0.227, 9.652], [6.409, 3.855, 0.351]], "Te": [[6.425, 10.577, 11.383], [4.71, 8.627, 13.856], [12.537, 9.74, 13.192], [10.555, 11.235, 10.284], [5.852, 9.013, 3.609], [7.044, 6.727, 11.312], [9.721, 7.201, 10.82], [0.796, 9.191, 11.629], [5.204, 8.245, 6.137], [1.484, 9.267, 8.035], [12.631, 4.126, 6.455], [9.282, 4.246, 5.602], [9.135, 8.948, 4.506], [4.113, 0.068, 7.857], [4.744, 12.81, 3.933], [7.451, 5.551, 3.953], [7.93, 1.218, 3.018], [0.981, 13.383, 13.223], [10.389, 13.04, 12.414], [9.396, 7.656, 8.003], [3.861, 9.905, 9.505], [2.678, 5.52, 5.57], [1.935, 2.994, 9.019], [7.973, 3.716, 7.997], [3.475, 8.07, 2.38], [11.191, 4.76, 2.465], [5.446, 4.658, 7.277], [12.952, 13.027, 1.117], [0.425, 12.1, 3.276], [0.982, 7.237, 4.147], [11.23, 1.447, 8.889], [9.359, 11.557, 3.619], [3.605, 0.644, 2.126], [9.027, 9.301, 0.179], [2.824, 11.381, 13.892], [0.888, 6.184, 0.384], [3.584, 6.248, 11.063], [13.346, 8.544, 1.583], [11.741, 4.44, 9.849], [10.544, 6.049, 13.622], [11.654, 11.905, 6.413], [7.704, 11.37, 1.381], [2.692, 2.713, 13.489], [6.411, 0.599, 5.26], [11.912, 8.307, 4.725], [4.068, 3.163, 3.312], [13.327, 6.941, 10.564], [12.062, 8.148, 7.516]]}}, "structure_relaxed_by_dft": {"cubic_cell_side_angstrom": 13.957, "positions_angstrom": {"Ge": [[3.829, 4.622, 0.058], [12.305, 12.981, 8.837], [4.678, 1.254, 11.867], [6.223, 3.628, 2.382], [11.023, 3.759, 12.381], [13.015, 13.292, 4.988], [8.003, 11.685, 10.021], [1.73, 13.438, 7.367], [4.169, 4.179, 9.449], [9.605, 0.785, 10.952], [13.115, 3.947, 1.217], [11.995, 2.67, 3.886], [5.176, 12.309, 12.893]], "Sb": [[7.739, 6.905, 0.098], [13.858, 5.35, 7.552], [4.976, 11.257, 7.143], [1.098, 5.067, 11.307]], "Se": [[11.221, 0.401, 3.852], [8.964, 2.573, 12.366], [0.229, 2.719, 2.964], [7.537, 10.668, 7.952], [2.063, 11.364, 6.167], [6.304, 0.385, 13.408], [3.988, 13.088, 10.941], [0.625, 13.094, 9.488], [0.385, 0.966, 6.075], [12.892, 2.53, 13.201], [5.798, 2.65, 10.269], [7.737, 0.054, 9.673], [6.234, 3.995, 0.016]], "Te": [[6.77, 10.386, 12.078], [5.265, 8.381, 13.87], [12.549, 9.5, 13.289], [10.823, 11.266, 10.391], [5.314, 9.329, 2.905], [7.854, 7.02, 11.167], [10.65, 7.198, 10.731], [0.934, 9.989, 11.984], [5.277, 8.799, 5.756], [1.377, 9.534, 8.009], [11.762, 3.774, 6.231], [8.797, 5.205, 5.25], [8.553, 8.765, 4.98], [3.913, 0.626, 7.869], [5.132, 13.065, 3.834], [6.625, 5.892, 3.681], [7.946, 1.83, 3.122], [1.356, 12.645, 13.243], [10.615, 12.957, 12.545], [9.846, 8.271, 8.115], [3.842, 9.741, 9.32], [2.12, 5.512, 5.82], [1.711, 3.255, 9.055], [7.717, 3.74, 7.372], [3.267, 7.464, 2.403], [10.689, 4.184, 2.169], [5.165, 4.966, 7.164], [13.301, 12.995, 1.123], [0.375, 11.707, 3.36], [1.723, 8.006, 4.731], [11.212, 1.447, 8.982], [8.474, 11.458, 4.416], [3.449, 0.631, 2.164], [9.504, 9.113, 0.949], [3.551, 11.447, 0.907], [0.79, 6.015, 0.713], [3.82, 5.982, 11.368], [13.49, 8.297, 1.647], [11.437, 4.479, 9.907], [10.905, 6.028, 13.587], [11.806, 11.717, 6.658], [7.991, 11.302, 1.627], [2.636, 2.377, 12.986], [6.367, 1.104, 5.292], [11.238, 8.14, 4.216], [3.743, 3.236, 3.073], [0.221, 7.469, 10.055], [12.32, 7.95, 6.801]]}}, "run_times": ["a learned potential's quench at 0.5 K/ps in LAMMPS, 4 melts to a run, 4 runs (399 to 401 atoms): 5,211 to 5,506 s each on 4 vCPUs (AMD EPYC, Intel Xeon).", "a learned potential's quench of 6 small cells in LAMMPS (81 atoms): 187 s on 4 vCPUs (Intel Xeon).", "r²SCAN-D3 relaxation, 6 runs (78 to 81 atoms): 214 to 594 s each on 16 vCPUs (AMD EPYC, Intel Xeon).", "r²SCAN-D3 single point, 6 runs (78 to 81 atoms): 15 to 26 s each on 16 vCPUs (AMD EPYC, Intel Xeon).", "HSE06 single point, 6 runs (78 to 81 atoms): 36 to 61 s each on 16 vCPUs (AMD EPYC)."]}